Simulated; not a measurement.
{"property": "how strain changes a hop's barrier", "host": "α-quartz", "formula": "SiO2", "defect": "an interstitial Ag", "symbol": "Ag_i", "charges": [1], "method": "Plane-wave PAW DFT, as the runs below name it.", "no_result": "The saddle search stopped at step 10 on a point that it couldn't confirm as either a saddle or a minimum.", "run_times": ["r²SCAN relaxation and search for lower states of the perfect supercell, in the DFT code (144 atoms): 97 s on 8 vCPUs (AMD EPYC).", "r²SCAN relaxation and search for lower states, in the DFT code (145 atoms): 265 s on 8 vCPUs (AMD EPYC).", "r²SCAN relaxations and searches for lower states under strain of the perfect supercell, in the DFT code, 4 runs (144 atoms): 152 to 279 s each on 8 vCPUs (AMD EPYC).", "r²SCAN relaxations and searches for lower states under strain, in the DFT code (145 atoms): 843 s on 8 vCPUs (AMD EPYC).", "r²SCAN saddle search and search for lower states, in the DFT code, 2 runs: 250 to 339 s each on 8 vCPUs (AMD EPYC)."]}